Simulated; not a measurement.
{"series": "Thermal ALD on Rh(111) with CH3CH(CH3)OH", "what_changes": "the metal's precursor", "about": "These values are gathered from the members' own records, and the series may have further members that aren't given here. A pair of members is compared in the methods that have both. The methods disagree on it if two put it in opposite orders, each by more than any stated margin, and it's otherwise too close to tell if one is within that margin. Signs are counted likewise. A percentage is null where the mean size is within the margin. Agreement between methods doesn't show that they're right.", "quantities": [{"quantity": "the lowest temperature at which the film grows, limited or not, in K", "methods_and_checks": ["Our own mean-field simulations of thermal ALD on one face of the film, every 25 °C from 50 to 650 °C, with rate constants from plane-wave DFT: rev-vdW-DF2's structures and vibrations, and each functional's single points. Doses are 10 Pa of the precursor for 2 s and 100 Pa of each co-reactant for 10 s. optB88-vdW is close kin to rev-vdW-DF2, and RPBE has no dispersion, which can give a molecule a false barrier to landing. The model has only the film's own surface and buries free carbon only where a quantity says so, so it can miss the decomposition that ends a real window. It assumes that by-products never return, so that an uphill cycle can run, that a dose of Si or B limits itself, and that just one layer of a compound film can react in a cycle, and mixes freely. It also assumes that H and a co-reactant's own species don't crowd the precursor's, though in DFT's layers they do. Many windows rest on that, so a note gives rev-vdW-DF2's value with shared crowding where it differs. Each cycle has its own list of steps, whose choice can change a carbon-bearing precursor's growth hundreds of times, and decide whether there is any. A full layer can jam, since a step's products need their whole size in it, which can give a false lack of growth. Growth can be very sensitive to those sizes: making one residue 7% smaller cut one cycle's a hundredfold, and giving fragments that differ only in H their own sizes, in place of one, moved some onsets by over 200 K, in several functionals alike. Growth counts as the film's where it's near its composition, the precursor doesn't go on depositing with its residues, and no one foreign solid stays favoured, with over one atom a nm² of its foreign elements on the face, through all the doses (in unlimited growth, the precursor's) of the last cycle, or of most of the last ones where they swing. One usually is after some dose, so a real film may be impure. Growth doesn't count as self-limited where a longer dose of the precursor, or of a co-reactant with Al or Zn, was found to raise the deposit steeply, to several layers. All four functionals put every checked deposition from a halide, a carbonyl or RuO4 too far uphill, by about half of its enthalpy's mean size, so a lack of growth, or etching, may be false even where they agree. This model missed our pass mark against published processes (70% of each outcome right, and temperatures within 50 K, better than guessing their median and 75% in order). So did an earlier version, whose cases guided its changes. It ran at its own doses, on flat faces, and is fitted to no case, but wasn't built blind to any. Growth counted, self-limited or not, at any temperature that the paper tried, unless one foreign solid stayed favoured. The figures are rev-vdW-DF2's. Its new cases are too few for a pass. Of 6 processes that grew the metal, it grew it in 3, but all of those are just old cases with one more dose. In 6 that grew an oxide or a nitride, it grew no metal, but nothing else either. For 7 precursors, its temperatures of decomposition were a mean 219 K from the published ones (42% of the absolute temperature; +162 K with its sign), or 120 K (23%; +40 K) if their carbon can become graphite, against 85 K for guessing their median. Many of the published ones are only upper bounds, and one is disputed. On the old cases, which are no test of the changes, it grew the metal in 19 of the 24 that did (RPBE in 4, and rev-vdW-DF2 in 2 if every adsorbate crowds every other), and wrongly in 3 of the 11 that didn't. It was off by 78 K (16%; +58 K) in 18 lowest reported temperatures of growth, against 47 K for guessing, and by 267 K (50%; +255 K) in 8 of decomposition, or 126 K (24%; +37 K) with graphite, against 86 K. Temperatures outside 50 to 650 °C count as those ends, and without graphite 9 of the 15 precursors didn't decompose below 650 °C. Most of the processes that grew the metal burn the ligands of Ru, Rh or Ir, and none confirms the model's growth from a chloride, or of a silicide or an aluminide. The model also missed our pass mark on published processes for Co, Cu, Ni, Pt, W and four nitrides, with no silicide or aluminide among them. They were listed beforehand, but the model was then changed after runs on closely related cycles, and a few weren't calculated. In rev-vdW-DF2 it grew the metal in 13 of 15 that did (7 if every adsorbate crowds every other, and 4 in RPBE), though two of those were only a Cu precursor's own decomposition. The count stayed at 13 until more of nitrogen's steps were added, which made it 14, but that came after these results had been seen, so the gain is no test. It grew the metal in just 2 of 12 more that had been set aside as poorer tests. It grew a conducting nitride in 2 of 10 that did, and only from 450 °C. Of 28 that gave an oxide, another nitride or nothing, it wrongly grew the conductor in 11 (4 with that crowding), and nothing in 14. With O₂ or O₃ as the only co-reactant, all 12 processes of Co, Cu, Ni and W really gave oxides, but it gave the metal in 7. It was off by a mean 122 K (23% of the absolute temperature; +89 K with its sign) in 11 lowest reported temperatures of growth, most of all on the nitrides, against 79 K for guessing their median. In 11 temperatures of decomposition, many only bounds and none on Cu or Ni, it was off by 264 K (51%; +264 K), or 135 K (26%; +84 K) with graphite, against 66 K. Those figures count as 650 °C the 2 that didn't grow below that, and the 7 that didn't decompose (1 with graphite)."], "members": [{"member": "Rh(C2H4)2(acac)", "note": "None up to 923 K in rev-vdW-DF2, r²SCAN+rVV10, optB88-vdW and RPBE. The cycles already deposit from 898 K in r²SCAN+rVV10 (solid C) and 723 K in optB88-vdW (solid C), and only the favouring of that solid keeps this from counting. How much of it would form wasn't calculated. The precursor's carbon has no sink in the model's main runs, so any that stays shuts the face, and limits the growth by assumption. A lack of deposition by the precursor alone, or a window's upper end, is therefore no sign that it's stable. In the other limit, if its carbon can also become graphite with no barrier, which may be too easy, the precursor alone first goes on depositing at 150 °C in rev-vdW-DF2. Only bare C atoms and chains become graphite, so any other fragments can jam the face, and delay that by over 100 K. Near or below the simulated amounts of CHC*, DFT's layers rebuild the face or react, so their saturation is unsure, and a real face may go on reacting."}, {"member": "Rh(C2H4)2Cp", "note": "None up to 923 K in rev-vdW-DF2, r²SCAN+rVV10, optB88-vdW and RPBE. The cycles already deposit from 898 K in optB88-vdW (solid C), and only the favouring of that solid keeps this from counting. How much of it would form wasn't calculated. The precursor's carbon has no sink in the model's main runs, so any that stays shuts the face, and limits the growth by assumption. A lack of deposition by the precursor alone, or a window's upper end, is therefore no sign that it's stable. In the other limit, if its carbon can also become graphite with no barrier, which may be too easy, the precursor alone first goes on depositing at 350 °C in rev-vdW-DF2. Only bare C atoms and chains become graphite, so any other fragments can jam the face, and delay that by over 100 K."}, {"member": "Rh(CH2CHCH2)(CO)2", "note": "None up to 923 K in rev-vdW-DF2, r²SCAN+rVV10, optB88-vdW and RPBE. The cycles already deposit from 498 K in rev-vdW-DF2 (solid C), 498 K in r²SCAN+rVV10 (solid C), 473 K in optB88-vdW (solid C) and 473 K in RPBE (solid C), and only the favouring of that solid keeps this from counting. How much of it would form wasn't calculated. The precursor's carbon has no sink in the model's main runs, so any that stays shuts the face, and limits the growth by assumption. A lack of deposition by the precursor alone, or a window's upper end, is therefore no sign that it's stable. In the other limit, if its carbon can also become graphite with no barrier, which may be too easy, the precursor alone first goes on depositing at 200 °C in rev-vdW-DF2. Only bare C atoms and chains become graphite, so any other fragments can jam the face, and delay that by over 100 K."}, {"member": "Rh(CH2CHCH2)3", "note": "None up to 923 K in rev-vdW-DF2, r²SCAN+rVV10, optB88-vdW and RPBE. The cycles already deposit from 673 K in rev-vdW-DF2 (solid C), 698 K in r²SCAN+rVV10 (solid C) and 573 K in optB88-vdW (solid C), and only the favouring of that solid keeps this from counting. How much of it would form wasn't calculated. As the precursor lands, a ligand already lets go of much of its hold on the metal, so its binding includes that, and its first barriers aren't those of the whole molecule. Whether a search finds such a form is partly chance, and can make similar precursors' binding differ by over 2 eV. The precursor's carbon has no sink in the model's main runs, so any that stays shuts the face, and limits the growth by assumption. A lack of deposition by the precursor alone, or a window's upper end, is therefore no sign that it's stable. In the other limit, if its carbon can also become graphite with no barrier, which may be too easy, the precursor alone first goes on depositing at 175 °C in rev-vdW-DF2. Only bare C atoms and chains become graphite, so any other fragments can jam the face, and delay that by over 100 K."}, {"member": "Rh(CH2CHCHCH2)Cp", "note": "None up to 923 K in rev-vdW-DF2, r²SCAN+rVV10, optB88-vdW and RPBE. The cycles already deposit from 798 K in rev-vdW-DF2 (solid C), 823 K in r²SCAN+rVV10 (solid C) and 773 K in optB88-vdW (solid C), and only the favouring of that solid keeps this from counting. How much of it would form wasn't calculated. As the precursor lands, a ligand already lets go of much of its hold on the metal, so its binding includes that, and its first barriers aren't those of the whole molecule. Whether a search finds such a form is partly chance, and can make similar precursors' binding differ by over 2 eV. The precursor's carbon has no sink in the model's main runs, so any that stays shuts the face, and limits the growth by assumption. A lack of deposition by the precursor alone, or a window's upper end, is therefore no sign that it's stable. In the other limit, if its carbon can also become graphite with no barrier, which may be too easy, the precursor alone first goes on depositing at 450 °C in rev-vdW-DF2. Only bare C atoms and chains become graphite, so any other fragments can jam the face, and delay that by over 100 K."}, {"member": "Rh(EtCp)(CO)2", "note": "None up to 923 K in rev-vdW-DF2, r²SCAN+rVV10, optB88-vdW and RPBE. The cycles already deposit from 748 K in rev-vdW-DF2 (solid C), 823 K in r²SCAN+rVV10 (solid C), 598 K in optB88-vdW (solid C) and 348 K in RPBE (solid C), and only the favouring of that solid keeps this from counting. How much of it would form wasn't calculated. The precursor's carbon has no sink in the model's main runs, so any that stays shuts the face, and limits the growth by assumption. A lack of deposition by the precursor alone, or a window's upper end, is therefore no sign that it's stable. In the other limit, if its carbon can also become graphite with no barrier, which may be too easy, the precursor alone first goes on depositing at 325 °C in rev-vdW-DF2. Only bare C atoms and chains become graphite, so any other fragments can jam the face, and delay that by over 100 K. Growth counts as self-limited at 125 °C in RPBE, though it's unlimited at a lower temperature. Only thresholds tell the two apart, so it may still rise in step with the dose."}, {"member": "Rh(EtCp)(chd)", "note": "None up to 923 K in rev-vdW-DF2, r²SCAN+rVV10, optB88-vdW and RPBE. The cycles already deposit from 923 K in optB88-vdW (solid C), and only the favouring of that solid keeps this from counting. How much of it would form wasn't calculated. The precursor's carbon has no sink in the model's main runs, so any that stays shuts the face, and limits the growth by assumption. A lack of deposition by the precursor alone, or a window's upper end, is therefore no sign that it's stable. In the other limit, if its carbon can also become graphite with no barrier, which may be too easy, the precursor alone first goes on depositing at 325 °C in rev-vdW-DF2. Only bare C atoms and chains become graphite, so any other fragments can jam the face, and delay that by over 100 K."}, {"member": "Rh(EtCp)(cod)", "note": "None up to 923 K in rev-vdW-DF2, r²SCAN+rVV10, optB88-vdW and RPBE. The precursor's carbon has no sink in the model's main runs, so any that stays shuts the face, and limits the growth by assumption. A lack of deposition by the precursor alone, or a window's upper end, is therefore no sign that it's stable. In the other limit, if its carbon can also become graphite with no barrier, which may be too easy, the precursor alone first goes on depositing at 325 °C in rev-vdW-DF2. Only bare C atoms and chains become graphite, so any other fragments can jam the face, and delay that by over 100 K."}, {"member": "Rh(Me-amd)(CO)2", "note": "None up to 923 K in rev-vdW-DF2, r²SCAN+rVV10 and optB88-vdW. The cycles already deposit from 548 K in rev-vdW-DF2 (solid C), 573 K in r²SCAN+rVV10 (solid C) and 523 K in optB88-vdW (solid C), and only the favouring of that solid keeps this from counting. How much of it would form wasn't calculated. The precursor's carbon has no sink in the model's main runs, so any that stays shuts the face, and limits the growth by assumption. A lack of deposition by the precursor alone, or a window's upper end, is therefore no sign that it's stable. In the other limit, if its carbon can also become graphite with no barrier, which may be too easy, the precursor alone first goes on depositing at 275 °C in rev-vdW-DF2. Only bare C atoms and chains become graphite, so any other fragments can jam the face, and delay that by over 100 K. Growth counts as self-limited at 300 °C in rev-vdW-DF2; 150 to 375 °C in RPBE, though it's unlimited at a lower temperature. Only thresholds tell the two apart, so it may still rise in step with the dose.", "RPBE": 348.0}, {"member": "Rh(MeCp)(chd)", "note": "None up to 923 K in rev-vdW-DF2, r²SCAN+rVV10, optB88-vdW and RPBE. The cycles already deposit from 898 K in rev-vdW-DF2 (solid C) and 848 K in optB88-vdW (solid C), and only the favouring of that solid keeps this from counting. How much of it would form wasn't calculated. The precursor's carbon has no sink in the model's main runs, so any that stays shuts the face, and limits the growth by assumption. A lack of deposition by the precursor alone, or a window's upper end, is therefore no sign that it's stable. In the other limit, if its carbon can also become graphite with no barrier, which may be too easy, the precursor alone first goes on depositing at 375 °C in rev-vdW-DF2. Only bare C atoms and chains become graphite, so any other fragments can jam the face, and delay that by over 100 K."}, {"member": "Rh(acac)(CO)2", "note": "None up to 923 K in rev-vdW-DF2, r²SCAN+rVV10, optB88-vdW and RPBE. The cycles already deposit from 523 K in rev-vdW-DF2 (solid C), 548 K in r²SCAN+rVV10 (solid C) and 473 K in optB88-vdW (solid C), and only the favouring of that solid keeps this from counting. How much of it would form wasn't calculated. The precursor's carbon has no sink in the model's main runs, so any that stays shuts the face, and limits the growth by assumption. A lack of deposition by the precursor alone, or a window's upper end, is therefore no sign that it's stable. In the other limit, if its carbon can also become graphite with no barrier, which may be too easy, the precursor alone first goes on depositing at 150 °C in rev-vdW-DF2. Only bare C atoms and chains become graphite, so any other fragments can jam the face, and delay that by over 100 K. Near or below the simulated amounts of CHC*, DFT's layers rebuild the face or react, so their saturation is unsure, and a real face may go on reacting."}, {"member": "Rh(acac)(cod)", "note": "None up to 923 K in rev-vdW-DF2, r²SCAN+rVV10, optB88-vdW and RPBE. The precursor's carbon has no sink in the model's main runs, so any that stays shuts the face, and limits the growth by assumption. A lack of deposition by the precursor alone, or a window's upper end, is therefore no sign that it's stable. In the other limit, if its carbon can also become graphite with no barrier, which may be too easy, the precursor alone first goes on depositing at 375 °C in rev-vdW-DF2. Only bare C atoms and chains become graphite, so any other fragments can jam the face, and delay that by over 100 K."}, {"member": "Rh(acac)3", "note": "None up to 923 K in rev-vdW-DF2, r²SCAN+rVV10, optB88-vdW and RPBE. The precursor's carbon has no sink in the model's main runs, so any that stays shuts the face, and limits the growth by assumption. A lack of deposition by the precursor alone, or a window's upper end, is therefore no sign that it's stable. In the other limit, if its carbon can also become graphite with no barrier, which may be too easy, the precursor alone first goes on depositing at 225 °C in rev-vdW-DF2. Only bare C atoms and chains become graphite, so any other fragments can jam the face, and delay that by over 100 K."}, {"member": "Rh(cod)Cp", "note": "None up to 923 K in rev-vdW-DF2, r²SCAN+rVV10, optB88-vdW and RPBE. The cycles already deposit from 923 K in optB88-vdW (solid C), and only the favouring of that solid keeps this from counting. How much of it would form wasn't calculated. The precursor's carbon has no sink in the model's main runs, so any that stays shuts the face, and limits the growth by assumption. A lack of deposition by the precursor alone, or a window's upper end, is therefore no sign that it's stable. In the other limit, if its carbon can also become graphite with no barrier, which may be too easy, the precursor alone first goes on depositing at 375 °C in rev-vdW-DF2. Only bare C atoms and chains become graphite, so any other fragments can jam the face, and delay that by over 100 K."}, {"member": "Rh(hfac)(CO)2", "note": "None up to 923 K in rev-vdW-DF2, r²SCAN+rVV10, optB88-vdW and RPBE. The precursor's carbon has no sink in the model's main runs, so any that stays shuts the face, and limits the growth by assumption. A lack of deposition by the precursor alone, or a window's upper end, is therefore no sign that it's stable. In the other limit, if its carbon can also become graphite with no barrier, which may be too easy, the precursor alone still stops up to 650 °C in rev-vdW-DF2. Other residues, or fragments that don't reach bare C, can still shut the face, so that is no sign of stability either."}, {"member": "RhCl3", "note": "In rev-vdW-DF2, if it is as volatile as RhI3, RhCl3's dose is over 10,000 times its vapour pressure at 50 to 575 °C, so it would probably just condense there. The model doesn't let it, so any growth there may be false.", "rev-vdW-DF2": 498.0, "r²SCAN+rVV10": 548.0, "optB88-vdW": 523.0, "RPBE": 423.0}, {"member": "RhCp(CO)2", "note": "None up to 923 K in rev-vdW-DF2, r²SCAN+rVV10, optB88-vdW and RPBE. The cycles already deposit from 923 K in rev-vdW-DF2 (solid C) and 873 K in optB88-vdW (solid C), and only the favouring of that solid keeps this from counting. How much of it would form wasn't calculated. The precursor's carbon has no sink in the model's main runs, so any that stays shuts the face, and limits the growth by assumption. A lack of deposition by the precursor alone, or a window's upper end, is therefore no sign that it's stable. In the other limit, if its carbon can also become graphite with no barrier, which may be too easy, the precursor alone first goes on depositing at 400 °C in rev-vdW-DF2. Only bare C atoms and chains become graphite, so any other fragments can jam the face, and delay that by over 100 K."}, {"member": "RhF6", "note": "None up to 923 K in rev-vdW-DF2, r²SCAN+rVV10, optB88-vdW and RPBE. RhF4 or RhF5 leaves as fast as its vapour pressure in the model allows at 100 °C in rev-vdW-DF2; 150 °C in r²SCAN+rVV10; 150 °C in optB88-vdW. That rate is an upper bound, and the pressure can be several powers of ten off, so any etching, onset or end of growth there is unsure. Up to 400 °C the film is etched as RhF4 in only some functionals (325 to 375 °C in RPBE), so that may be their error. Up to 400 °C the film is etched as RhF5 in only some functionals (400 °C in RPBE), so that may be their error. Near or below the simulated amounts of F*, DFT's layers rebuild the face or react, so their saturation is unsure, and a real face may go on reacting."}, {"member": "RhH(CO)4", "note": "None up to 923 K in r²SCAN+rVV10 and optB88-vdW. Perhaps lower in rev-vdW-DF2 and RPBE. How much of it would form wasn't calculated. The precursor's carbon has no sink in the model's main runs, so any that stays shuts the face, and limits the growth by assumption. A lack of deposition by the precursor alone, or a window's upper end, is therefore no sign that it's stable. In the other limit, if its carbon can also become graphite with no barrier, which may be too easy, the precursor alone first goes on depositing at 75 °C in rev-vdW-DF2. Only bare C atoms and chains become graphite, so any other fragments can jam the face, and delay that by over 100 K."}, {"member": "RhH(PF3)4", "note": "None up to 923 K in rev-vdW-DF2, optB88-vdW and RPBE. Perhaps lower in r²SCAN+rVV10. How much of it would form wasn't calculated."}, {"member": "[RhCl(CO)2]2", "note": "The precursor's carbon has no sink in the model's main runs, so any that stays shuts the face, and limits the growth by assumption. A lack of deposition by the precursor alone, or a window's upper end, is therefore no sign that it's stable. In the other limit, if its carbon can also become graphite with no barrier, which may be too easy, the precursor alone first goes on depositing at 250 °C in rev-vdW-DF2. Only bare C atoms and chains become graphite, so any other fragments can jam the face, and delay that by over 100 K. RhCl3 (which is assumed to be as volatile as RhI3) leaves as fast as its vapour pressure in the model allows at 475 to 650 °C in rev-vdW-DF2; 550 to 650 °C in r²SCAN+rVV10; 525 to 650 °C in optB88-vdW. That rate is an upper bound, and the pressure can be several powers of ten off, so any etching, onset or end of growth there is unsure. At 250 °C in rev-vdW-DF2; 300 to 325 °C in r²SCAN+rVV10; 250 to 275 °C in optB88-vdW the face grows under a layer of RhCl3*, whose volatility is assumed and whose size is rough, so that growth may be false.", "rev-vdW-DF2": 523.0, "r²SCAN+rVV10": 573.0, "optB88-vdW": 523.0, "RPBE": 423.0}, {"member": "[RhCl(PF3)2]2", "note": "RhCl3 (which is assumed to be as volatile as RhI3) leaves as fast as its vapour pressure in the model allows at 550 to 625 °C in r²SCAN+rVV10; 525 °C in optB88-vdW. That rate is an upper bound, and the pressure can be several powers of ten off, so any etching, onset or end of growth there is unsure.", "rev-vdW-DF2": 623.0, "r²SCAN+rVV10": 673.0, "optB88-vdW": 623.0, "RPBE": 548.0}]}, {"quantity": "the lowest temperature at which the precursor by itself goes on depositing its metal, or a carbide, nitride, oxide or phosphide of it, in K", "methods_and_checks": ["Our own mean-field simulations of thermal ALD on one face of the film, every 25 °C from 50 to 650 °C, with rate constants from plane-wave DFT: rev-vdW-DF2's structures and vibrations, and each functional's single points. Doses are 10 Pa of the precursor for 2 s and 100 Pa of each co-reactant for 10 s. optB88-vdW is close kin to rev-vdW-DF2, and RPBE has no dispersion, which can give a molecule a false barrier to landing. The model has only the film's own surface and buries free carbon only where a quantity says so, so it can miss the decomposition that ends a real window. It assumes that by-products never return, so that an uphill cycle can run, that a dose of Si or B limits itself, and that just one layer of a compound film can react in a cycle, and mixes freely. It also assumes that H and a co-reactant's own species don't crowd the precursor's, though in DFT's layers they do. Many windows rest on that, so a note gives rev-vdW-DF2's value with shared crowding where it differs. Each cycle has its own list of steps, whose choice can change a carbon-bearing precursor's growth hundreds of times, and decide whether there is any. A full layer can jam, since a step's products need their whole size in it, which can give a false lack of growth. Growth can be very sensitive to those sizes: making one residue 7% smaller cut one cycle's a hundredfold, and giving fragments that differ only in H their own sizes, in place of one, moved some onsets by over 200 K, in several functionals alike. Growth counts as the film's where it's near its composition, the precursor doesn't go on depositing with its residues, and no one foreign solid stays favoured, with over one atom a nm² of its foreign elements on the face, through all the doses (in unlimited growth, the precursor's) of the last cycle, or of most of the last ones where they swing. One usually is after some dose, so a real film may be impure. Growth doesn't count as self-limited where a longer dose of the precursor, or of a co-reactant with Al or Zn, was found to raise the deposit steeply, to several layers. All four functionals put every checked deposition from a halide, a carbonyl or RuO4 too far uphill, by about half of its enthalpy's mean size, so a lack of growth, or etching, may be false even where they agree. This model missed our pass mark against published processes (70% of each outcome right, and temperatures within 50 K, better than guessing their median and 75% in order). So did an earlier version, whose cases guided its changes. It ran at its own doses, on flat faces, and is fitted to no case, but wasn't built blind to any. Growth counted, self-limited or not, at any temperature that the paper tried, unless one foreign solid stayed favoured. The figures are rev-vdW-DF2's. Its new cases are too few for a pass. Of 6 processes that grew the metal, it grew it in 3, but all of those are just old cases with one more dose. In 6 that grew an oxide or a nitride, it grew no metal, but nothing else either. For 7 precursors, its temperatures of decomposition were a mean 219 K from the published ones (42% of the absolute temperature; +162 K with its sign), or 120 K (23%; +40 K) if their carbon can become graphite, against 85 K for guessing their median. Many of the published ones are only upper bounds, and one is disputed. On the old cases, which are no test of the changes, it grew the metal in 19 of the 24 that did (RPBE in 4, and rev-vdW-DF2 in 2 if every adsorbate crowds every other), and wrongly in 3 of the 11 that didn't. It was off by 78 K (16%; +58 K) in 18 lowest reported temperatures of growth, against 47 K for guessing, and by 267 K (50%; +255 K) in 8 of decomposition, or 126 K (24%; +37 K) with graphite, against 86 K. Temperatures outside 50 to 650 °C count as those ends, and without graphite 9 of the 15 precursors didn't decompose below 650 °C. Most of the processes that grew the metal burn the ligands of Ru, Rh or Ir, and none confirms the model's growth from a chloride, or of a silicide or an aluminide. The model also missed our pass mark on published processes for Co, Cu, Ni, Pt, W and four nitrides, with no silicide or aluminide among them. They were listed beforehand, but the model was then changed after runs on closely related cycles, and a few weren't calculated. In rev-vdW-DF2 it grew the metal in 13 of 15 that did (7 if every adsorbate crowds every other, and 4 in RPBE), though two of those were only a Cu precursor's own decomposition. The count stayed at 13 until more of nitrogen's steps were added, which made it 14, but that came after these results had been seen, so the gain is no test. It grew the metal in just 2 of 12 more that had been set aside as poorer tests. It grew a conducting nitride in 2 of 10 that did, and only from 450 °C. Of 28 that gave an oxide, another nitride or nothing, it wrongly grew the conductor in 11 (4 with that crowding), and nothing in 14. With O₂ or O₃ as the only co-reactant, all 12 processes of Co, Cu, Ni and W really gave oxides, but it gave the metal in 7. It was off by a mean 122 K (23% of the absolute temperature; +89 K with its sign) in 11 lowest reported temperatures of growth, most of all on the nitrides, against 79 K for guessing their median. In 11 temperatures of decomposition, many only bounds and none on Cu or Ni, it was off by 264 K (51%; +264 K), or 135 K (26%; +84 K) with graphite, against 66 K. Those figures count as 650 °C the 2 that didn't grow below that, and the 7 that didn't decompose (1 with graphite)."], "members": [{"member": "Rh(C2H4)2(acac)", "note": "No temperature can be given in rev-vdW-DF2, r²SCAN+rVV10, optB88-vdW and RPBE. The precursor's carbon has no sink in the model's main runs, so any that stays shuts the face, and limits the growth by assumption. A lack of deposition by the precursor alone, or a window's upper end, is therefore no sign that it's stable. In the other limit, if its carbon can also become graphite with no barrier, which may be too easy, the precursor alone first goes on depositing at 150 °C in rev-vdW-DF2. Only bare C atoms and chains become graphite, so any other fragments can jam the face, and delay that by over 100 K. Near or below the simulated amounts of CHC*, DFT's layers rebuild the face or react, so their saturation is unsure, and a real face may go on reacting."}, {"member": "Rh(C2H4)2Cp", "note": "No temperature can be given in rev-vdW-DF2, r²SCAN+rVV10, optB88-vdW and RPBE. The precursor's carbon has no sink in the model's main runs, so any that stays shuts the face, and limits the growth by assumption. A lack of deposition by the precursor alone, or a window's upper end, is therefore no sign that it's stable. In the other limit, if its carbon can also become graphite with no barrier, which may be too easy, the precursor alone first goes on depositing at 350 °C in rev-vdW-DF2. Only bare C atoms and chains become graphite, so any other fragments can jam the face, and delay that by over 100 K."}, {"member": "Rh(CH2CHCH2)(CO)2", "note": "With shared crowding, 473 K. The precursor's carbon has no sink in the model's main runs, so any that stays shuts the face, and limits the growth by assumption. A lack of deposition by the precursor alone, or a window's upper end, is therefore no sign that it's stable. In the other limit, if its carbon can also become graphite with no barrier, which may be too easy, the precursor alone first goes on depositing at 200 °C in rev-vdW-DF2. Only bare C atoms and chains become graphite, so any other fragments can jam the face, and delay that by over 100 K.", "rev-vdW-DF2": 498.0, "r²SCAN+rVV10": 498.0, "optB88-vdW": 473.0, "RPBE": 473.0}, {"member": "Rh(CH2CHCH2)3", "note": "No temperature can be given in RPBE. With shared crowding, 698 K. As the precursor lands, a ligand already lets go of much of its hold on the metal, so its binding includes that, and its first barriers aren't those of the whole molecule. Whether a search finds such a form is partly chance, and can make similar precursors' binding differ by over 2 eV. The precursor's carbon has no sink in the model's main runs, so any that stays shuts the face, and limits the growth by assumption. A lack of deposition by the precursor alone, or a window's upper end, is therefore no sign that it's stable. In the other limit, if its carbon can also become graphite with no barrier, which may be too easy, the precursor alone first goes on depositing at 175 °C in rev-vdW-DF2. Only bare C atoms and chains become graphite, so any other fragments can jam the face, and delay that by over 100 K.", "rev-vdW-DF2": 673.0, "r²SCAN+rVV10": 698.0, "optB88-vdW": 573.0}, {"member": "Rh(CH2CHCHCH2)Cp", "note": "No temperature can be given in RPBE. As the precursor lands, a ligand already lets go of much of its hold on the metal, so its binding includes that, and its first barriers aren't those of the whole molecule. Whether a search finds such a form is partly chance, and can make similar precursors' binding differ by over 2 eV. The precursor's carbon has no sink in the model's main runs, so any that stays shuts the face, and limits the growth by assumption. A lack of deposition by the precursor alone, or a window's upper end, is therefore no sign that it's stable. In the other limit, if its carbon can also become graphite with no barrier, which may be too easy, the precursor alone first goes on depositing at 450 °C in rev-vdW-DF2. Only bare C atoms and chains become graphite, so any other fragments can jam the face, and delay that by over 100 K.", "rev-vdW-DF2": 823.0, "r²SCAN+rVV10": 848.0, "optB88-vdW": 798.0}, {"member": "Rh(EtCp)(CO)2", "note": "With shared crowding, 673 K. The precursor's carbon has no sink in the model's main runs, so any that stays shuts the face, and limits the growth by assumption. A lack of deposition by the precursor alone, or a window's upper end, is therefore no sign that it's stable. In the other limit, if its carbon can also become graphite with no barrier, which may be too easy, the precursor alone first goes on depositing at 325 °C in rev-vdW-DF2. Only bare C atoms and chains become graphite, so any other fragments can jam the face, and delay that by over 100 K.", "rev-vdW-DF2": 773.0, "r²SCAN+rVV10": 823.0, "optB88-vdW": 673.0, "RPBE": 348.0}, {"member": "Rh(EtCp)(chd)", "note": "No temperature can be given in rev-vdW-DF2, r²SCAN+rVV10, optB88-vdW and RPBE. The precursor's carbon has no sink in the model's main runs, so any that stays shuts the face, and limits the growth by assumption. A lack of deposition by the precursor alone, or a window's upper end, is therefore no sign that it's stable. In the other limit, if its carbon can also become graphite with no barrier, which may be too easy, the precursor alone first goes on depositing at 325 °C in rev-vdW-DF2. Only bare C atoms and chains become graphite, so any other fragments can jam the face, and delay that by over 100 K."}, {"member": "Rh(EtCp)(cod)", "note": "No temperature can be given in rev-vdW-DF2, r²SCAN+rVV10, optB88-vdW and RPBE. The precursor's carbon has no sink in the model's main runs, so any that stays shuts the face, and limits the growth by assumption. A lack of deposition by the precursor alone, or a window's upper end, is therefore no sign that it's stable. In the other limit, if its carbon can also become graphite with no barrier, which may be too easy, the precursor alone first goes on depositing at 325 °C in rev-vdW-DF2. Only bare C atoms and chains become graphite, so any other fragments can jam the face, and delay that by over 100 K."}, {"member": "Rh(Me-amd)(CO)2", "note": "The precursor's carbon has no sink in the model's main runs, so any that stays shuts the face, and limits the growth by assumption. A lack of deposition by the precursor alone, or a window's upper end, is therefore no sign that it's stable. In the other limit, if its carbon can also become graphite with no barrier, which may be too easy, the precursor alone first goes on depositing at 275 °C in rev-vdW-DF2. Only bare C atoms and chains become graphite, so any other fragments can jam the face, and delay that by over 100 K.", "rev-vdW-DF2": 548.0, "r²SCAN+rVV10": 573.0, "optB88-vdW": 548.0, "RPBE": 373.0}, {"member": "Rh(MeCp)(chd)", "note": "No temperature can be given in rev-vdW-DF2, r²SCAN+rVV10 and RPBE. The precursor's carbon has no sink in the model's main runs, so any that stays shuts the face, and limits the growth by assumption. A lack of deposition by the precursor alone, or a window's upper end, is therefore no sign that it's stable. In the other limit, if its carbon can also become graphite with no barrier, which may be too easy, the precursor alone first goes on depositing at 375 °C in rev-vdW-DF2. Only bare C atoms and chains become graphite, so any other fragments can jam the face, and delay that by over 100 K.", "optB88-vdW": 848.0}, {"member": "Rh(acac)(CO)2", "note": "No temperature can be given in RPBE. The precursor's carbon has no sink in the model's main runs, so any that stays shuts the face, and limits the growth by assumption. A lack of deposition by the precursor alone, or a window's upper end, is therefore no sign that it's stable. In the other limit, if its carbon can also become graphite with no barrier, which may be too easy, the precursor alone first goes on depositing at 150 °C in rev-vdW-DF2. Only bare C atoms and chains become graphite, so any other fragments can jam the face, and delay that by over 100 K. Near or below the simulated amounts of CHC*, DFT's layers rebuild the face or react, so their saturation is unsure, and a real face may go on reacting.", "rev-vdW-DF2": 523.0, "r²SCAN+rVV10": 548.0, "optB88-vdW": 473.0}, {"member": "Rh(acac)(cod)", "note": "No temperature can be given in rev-vdW-DF2, r²SCAN+rVV10, optB88-vdW and RPBE. The precursor's carbon has no sink in the model's main runs, so any that stays shuts the face, and limits the growth by assumption. A lack of deposition by the precursor alone, or a window's upper end, is therefore no sign that it's stable. In the other limit, if its carbon can also become graphite with no barrier, which may be too easy, the precursor alone first goes on depositing at 375 °C in rev-vdW-DF2. Only bare C atoms and chains become graphite, so any other fragments can jam the face, and delay that by over 100 K."}, {"member": "Rh(acac)3", "note": "No temperature can be given in rev-vdW-DF2, r²SCAN+rVV10, optB88-vdW and RPBE. The precursor's carbon has no sink in the model's main runs, so any that stays shuts the face, and limits the growth by assumption. A lack of deposition by the precursor alone, or a window's upper end, is therefore no sign that it's stable. In the other limit, if its carbon can also become graphite with no barrier, which may be too easy, the precursor alone first goes on depositing at 225 °C in rev-vdW-DF2. Only bare C atoms and chains become graphite, so any other fragments can jam the face, and delay that by over 100 K."}, {"member": "Rh(cod)Cp", "note": "No temperature can be given in rev-vdW-DF2, r²SCAN+rVV10, optB88-vdW and RPBE. The precursor's carbon has no sink in the model's main runs, so any that stays shuts the face, and limits the growth by assumption. A lack of deposition by the precursor alone, or a window's upper end, is therefore no sign that it's stable. In the other limit, if its carbon can also become graphite with no barrier, which may be too easy, the precursor alone first goes on depositing at 375 °C in rev-vdW-DF2. Only bare C atoms and chains become graphite, so any other fragments can jam the face, and delay that by over 100 K."}, {"member": "Rh(hfac)(CO)2", "note": "No temperature can be given in rev-vdW-DF2, r²SCAN+rVV10, optB88-vdW and RPBE. The precursor's carbon has no sink in the model's main runs, so any that stays shuts the face, and limits the growth by assumption. A lack of deposition by the precursor alone, or a window's upper end, is therefore no sign that it's stable. In the other limit, if its carbon can also become graphite with no barrier, which may be too easy, the precursor alone still stops up to 650 °C in rev-vdW-DF2. Other residues, or fragments that don't reach bare C, can still shut the face, so that is no sign of stability either."}, {"member": "RhCl3", "note": "In rev-vdW-DF2, if it is as volatile as RhI3, RhCl3's dose is over 10,000 times its vapour pressure at 50 to 575 °C, so it would probably just condense there. The model doesn't let it, so any growth there may be false.", "rev-vdW-DF2": 523.0, "r²SCAN+rVV10": 573.0, "optB88-vdW": 523.0, "RPBE": 423.0}, {"member": "RhCp(CO)2", "note": "No temperature can be given in rev-vdW-DF2, r²SCAN+rVV10, optB88-vdW and RPBE. The precursor's carbon has no sink in the model's main runs, so any that stays shuts the face, and limits the growth by assumption. A lack of deposition by the precursor alone, or a window's upper end, is therefore no sign that it's stable. In the other limit, if its carbon can also become graphite with no barrier, which may be too easy, the precursor alone first goes on depositing at 400 °C in rev-vdW-DF2. Only bare C atoms and chains become graphite, so any other fragments can jam the face, and delay that by over 100 K."}, {"member": "RhF6", "note": "None up to 923 K in rev-vdW-DF2, r²SCAN+rVV10, optB88-vdW and RPBE. RhF4 or RhF5 leaves as fast as its vapour pressure in the model allows at 100 °C in rev-vdW-DF2; 150 °C in r²SCAN+rVV10; 150 °C in optB88-vdW. That rate is an upper bound, and the pressure can be several powers of ten off, so any etching, onset or end of growth there is unsure. Near or below the simulated amounts of F*, DFT's layers rebuild the face or react, so their saturation is unsure, and a real face may go on reacting."}, {"member": "RhH(CO)4", "note": "Perhaps lower in optB88-vdW and RPBE. The precursor's carbon has no sink in the model's main runs, so any that stays shuts the face, and limits the growth by assumption. A lack of deposition by the precursor alone, or a window's upper end, is therefore no sign that it's stable. In the other limit, if its carbon can also become graphite with no barrier, which may be too easy, the precursor alone first goes on depositing at 75 °C in rev-vdW-DF2. Only bare C atoms and chains become graphite, so any other fragments can jam the face, and delay that by over 100 K.", "rev-vdW-DF2": 348.0, "r²SCAN+rVV10": 373.0}, {"member": "RhH(PF3)4", "note": "None up to 923 K in RPBE. Perhaps lower in rev-vdW-DF2, r²SCAN+rVV10 and optB88-vdW."}, {"member": "[RhCl(CO)2]2", "note": "The precursor's carbon has no sink in the model's main runs, so any that stays shuts the face, and limits the growth by assumption. A lack of deposition by the precursor alone, or a window's upper end, is therefore no sign that it's stable. In the other limit, if its carbon can also become graphite with no barrier, which may be too easy, the precursor alone first goes on depositing at 250 °C in rev-vdW-DF2. Only bare C atoms and chains become graphite, so any other fragments can jam the face, and delay that by over 100 K. RhCl3 (which is assumed to be as volatile as RhI3) leaves as fast as its vapour pressure in the model allows at 475 to 650 °C in rev-vdW-DF2; 550 to 650 °C in r²SCAN+rVV10; 525 to 650 °C in optB88-vdW. That rate is an upper bound, and the pressure can be several powers of ten off, so any etching, onset or end of growth there is unsure.", "rev-vdW-DF2": 523.0, "r²SCAN+rVV10": 573.0, "optB88-vdW": 523.0, "RPBE": 423.0}, {"member": "[RhCl(PF3)2]2", "note": "RhCl3 (which is assumed to be as volatile as RhI3) leaves as fast as its vapour pressure in the model allows at 550 to 625 °C in r²SCAN+rVV10; 525 °C in optB88-vdW. That rate is an upper bound, and the pressure can be several powers of ten off, so any etching, onset or end of growth there is unsure.", "rev-vdW-DF2": 648.0, "r²SCAN+rVV10": 698.0, "optB88-vdW": 623.0, "RPBE": 548.0}]}, {"quantity": "the lowest temperature at which one dose of the precursor by itself leaves a C atom a nm² in broken ligands, in K", "methods_and_checks": ["Our own mean-field simulations of thermal ALD on one face of the film, every 25 °C from 50 to 650 °C, with rate constants from plane-wave DFT: rev-vdW-DF2's structures and vibrations, and each functional's single points. Doses are 10 Pa of the precursor for 2 s and 100 Pa of each co-reactant for 10 s. optB88-vdW is close kin to rev-vdW-DF2, and RPBE has no dispersion, which can give a molecule a false barrier to landing. The model has only the film's own surface and buries free carbon only where a quantity says so, so it can miss the decomposition that ends a real window. It assumes that by-products never return, so that an uphill cycle can run, that a dose of Si or B limits itself, and that just one layer of a compound film can react in a cycle, and mixes freely. It also assumes that H and a co-reactant's own species don't crowd the precursor's, though in DFT's layers they do. Many windows rest on that, so a note gives rev-vdW-DF2's value with shared crowding where it differs. Each cycle has its own list of steps, whose choice can change a carbon-bearing precursor's growth hundreds of times, and decide whether there is any. A full layer can jam, since a step's products need their whole size in it, which can give a false lack of growth. Growth can be very sensitive to those sizes: making one residue 7% smaller cut one cycle's a hundredfold, and giving fragments that differ only in H their own sizes, in place of one, moved some onsets by over 200 K, in several functionals alike. Growth counts as the film's where it's near its composition, the precursor doesn't go on depositing with its residues, and no one foreign solid stays favoured, with over one atom a nm² of its foreign elements on the face, through all the doses (in unlimited growth, the precursor's) of the last cycle, or of most of the last ones where they swing. One usually is after some dose, so a real film may be impure. Growth doesn't count as self-limited where a longer dose of the precursor, or of a co-reactant with Al or Zn, was found to raise the deposit steeply, to several layers. All four functionals put every checked deposition from a halide, a carbonyl or RuO4 too far uphill, by about half of its enthalpy's mean size, so a lack of growth, or etching, may be false even where they agree. This model missed our pass mark against published processes (70% of each outcome right, and temperatures within 50 K, better than guessing their median and 75% in order). So did an earlier version, whose cases guided its changes. It ran at its own doses, on flat faces, and is fitted to no case, but wasn't built blind to any. Growth counted, self-limited or not, at any temperature that the paper tried, unless one foreign solid stayed favoured. The figures are rev-vdW-DF2's. Its new cases are too few for a pass. Of 6 processes that grew the metal, it grew it in 3, but all of those are just old cases with one more dose. In 6 that grew an oxide or a nitride, it grew no metal, but nothing else either. For 7 precursors, its temperatures of decomposition were a mean 219 K from the published ones (42% of the absolute temperature; +162 K with its sign), or 120 K (23%; +40 K) if their carbon can become graphite, against 85 K for guessing their median. Many of the published ones are only upper bounds, and one is disputed. On the old cases, which are no test of the changes, it grew the metal in 19 of the 24 that did (RPBE in 4, and rev-vdW-DF2 in 2 if every adsorbate crowds every other), and wrongly in 3 of the 11 that didn't. It was off by 78 K (16%; +58 K) in 18 lowest reported temperatures of growth, against 47 K for guessing, and by 267 K (50%; +255 K) in 8 of decomposition, or 126 K (24%; +37 K) with graphite, against 86 K. Temperatures outside 50 to 650 °C count as those ends, and without graphite 9 of the 15 precursors didn't decompose below 650 °C. Most of the processes that grew the metal burn the ligands of Ru, Rh or Ir, and none confirms the model's growth from a chloride, or of a silicide or an aluminide. The model also missed our pass mark on published processes for Co, Cu, Ni, Pt, W and four nitrides, with no silicide or aluminide among them. They were listed beforehand, but the model was then changed after runs on closely related cycles, and a few weren't calculated. In rev-vdW-DF2 it grew the metal in 13 of 15 that did (7 if every adsorbate crowds every other, and 4 in RPBE), though two of those were only a Cu precursor's own decomposition. The count stayed at 13 until more of nitrogen's steps were added, which made it 14, but that came after these results had been seen, so the gain is no test. It grew the metal in just 2 of 12 more that had been set aside as poorer tests. It grew a conducting nitride in 2 of 10 that did, and only from 450 °C. Of 28 that gave an oxide, another nitride or nothing, it wrongly grew the conductor in 11 (4 with that crowding), and nothing in 14. With O₂ or O₃ as the only co-reactant, all 12 processes of Co, Cu, Ni and W really gave oxides, but it gave the metal in 7. It was off by a mean 122 K (23% of the absolute temperature; +89 K with its sign) in 11 lowest reported temperatures of growth, most of all on the nitrides, against 79 K for guessing their median. In 11 temperatures of decomposition, many only bounds and none on Cu or Ni, it was off by 264 K (51%; +264 K), or 135 K (26%; +84 K) with graphite, against 66 K. Those figures count as 650 °C the 2 that didn't grow below that, and the 7 that didn't decompose (1 with graphite)."], "members": [{"member": "Rh(C2H4)2(acac)", "note": "None up to 923 K in RPBE. Perhaps lower in rev-vdW-DF2, r²SCAN+rVV10 and optB88-vdW. The precursor's carbon has no sink in the model's main runs, so any that stays shuts the face, and limits the growth by assumption. A lack of deposition by the precursor alone, or a window's upper end, is therefore no sign that it's stable. In the other limit, if its carbon can also become graphite with no barrier, which may be too easy, the precursor alone first goes on depositing at 150 °C in rev-vdW-DF2. Only bare C atoms and chains become graphite, so any other fragments can jam the face, and delay that by over 100 K. Near or below the simulated amounts of CHC*, DFT's layers rebuild the face or react, so their saturation is unsure, and a real face may go on reacting."}, {"member": "Rh(C2H4)2Cp", "note": "None up to 923 K in RPBE. Perhaps lower in rev-vdW-DF2, r²SCAN+rVV10 and optB88-vdW. The precursor's carbon has no sink in the model's main runs, so any that stays shuts the face, and limits the growth by assumption. A lack of deposition by the precursor alone, or a window's upper end, is therefore no sign that it's stable. In the other limit, if its carbon can also become graphite with no barrier, which may be too easy, the precursor alone first goes on depositing at 350 °C in rev-vdW-DF2. Only bare C atoms and chains become graphite, so any other fragments can jam the face, and delay that by over 100 K."}, {"member": "Rh(CH2CHCH2)(CO)2", "note": "Perhaps lower in rev-vdW-DF2, r²SCAN+rVV10, optB88-vdW and RPBE. The precursor's carbon has no sink in the model's main runs, so any that stays shuts the face, and limits the growth by assumption. A lack of deposition by the precursor alone, or a window's upper end, is therefore no sign that it's stable. In the other limit, if its carbon can also become graphite with no barrier, which may be too easy, the precursor alone first goes on depositing at 200 °C in rev-vdW-DF2. Only bare C atoms and chains become graphite, so any other fragments can jam the face, and delay that by over 100 K."}, {"member": "Rh(CH2CHCH2)3", "note": "Perhaps lower in rev-vdW-DF2, r²SCAN+rVV10, optB88-vdW and RPBE. As the precursor lands, a ligand already lets go of much of its hold on the metal, so its binding includes that, and its first barriers aren't those of the whole molecule. Whether a search finds such a form is partly chance, and can make similar precursors' binding differ by over 2 eV. The precursor's carbon has no sink in the model's main runs, so any that stays shuts the face, and limits the growth by assumption. A lack of deposition by the precursor alone, or a window's upper end, is therefore no sign that it's stable. In the other limit, if its carbon can also become graphite with no barrier, which may be too easy, the precursor alone first goes on depositing at 175 °C in rev-vdW-DF2. Only bare C atoms and chains become graphite, so any other fragments can jam the face, and delay that by over 100 K."}, {"member": "Rh(CH2CHCHCH2)Cp", "note": "Perhaps lower in rev-vdW-DF2, r²SCAN+rVV10, optB88-vdW and RPBE. As the precursor lands, a ligand already lets go of much of its hold on the metal, so its binding includes that, and its first barriers aren't those of the whole molecule. Whether a search finds such a form is partly chance, and can make similar precursors' binding differ by over 2 eV. The precursor's carbon has no sink in the model's main runs, so any that stays shuts the face, and limits the growth by assumption. A lack of deposition by the precursor alone, or a window's upper end, is therefore no sign that it's stable. In the other limit, if its carbon can also become graphite with no barrier, which may be too easy, the precursor alone first goes on depositing at 450 °C in rev-vdW-DF2. Only bare C atoms and chains become graphite, so any other fragments can jam the face, and delay that by over 100 K."}, {"member": "Rh(EtCp)(CO)2", "note": "Perhaps lower in rev-vdW-DF2, r²SCAN+rVV10, optB88-vdW and RPBE. The precursor's carbon has no sink in the model's main runs, so any that stays shuts the face, and limits the growth by assumption. A lack of deposition by the precursor alone, or a window's upper end, is therefore no sign that it's stable. In the other limit, if its carbon can also become graphite with no barrier, which may be too easy, the precursor alone first goes on depositing at 325 °C in rev-vdW-DF2. Only bare C atoms and chains become graphite, so any other fragments can jam the face, and delay that by over 100 K."}, {"member": "Rh(EtCp)(chd)", "note": "None up to 923 K in RPBE. Perhaps lower in rev-vdW-DF2, r²SCAN+rVV10 and optB88-vdW. The precursor's carbon has no sink in the model's main runs, so any that stays shuts the face, and limits the growth by assumption. A lack of deposition by the precursor alone, or a window's upper end, is therefore no sign that it's stable. In the other limit, if its carbon can also become graphite with no barrier, which may be too easy, the precursor alone first goes on depositing at 325 °C in rev-vdW-DF2. Only bare C atoms and chains become graphite, so any other fragments can jam the face, and delay that by over 100 K."}, {"member": "Rh(EtCp)(cod)", "note": "None up to 923 K in RPBE. Perhaps lower in rev-vdW-DF2, r²SCAN+rVV10 and optB88-vdW. The precursor's carbon has no sink in the model's main runs, so any that stays shuts the face, and limits the growth by assumption. A lack of deposition by the precursor alone, or a window's upper end, is therefore no sign that it's stable. In the other limit, if its carbon can also become graphite with no barrier, which may be too easy, the precursor alone first goes on depositing at 325 °C in rev-vdW-DF2. Only bare C atoms and chains become graphite, so any other fragments can jam the face, and delay that by over 100 K."}, {"member": "Rh(Me-amd)(CO)2", "note": "Perhaps lower in rev-vdW-DF2, r²SCAN+rVV10, optB88-vdW and RPBE. The precursor's carbon has no sink in the model's main runs, so any that stays shuts the face, and limits the growth by assumption. A lack of deposition by the precursor alone, or a window's upper end, is therefore no sign that it's stable. In the other limit, if its carbon can also become graphite with no barrier, which may be too easy, the precursor alone first goes on depositing at 275 °C in rev-vdW-DF2. Only bare C atoms and chains become graphite, so any other fragments can jam the face, and delay that by over 100 K."}, {"member": "Rh(MeCp)(chd)", "note": "None up to 923 K in RPBE. Perhaps lower in rev-vdW-DF2, r²SCAN+rVV10 and optB88-vdW. The precursor's carbon has no sink in the model's main runs, so any that stays shuts the face, and limits the growth by assumption. A lack of deposition by the precursor alone, or a window's upper end, is therefore no sign that it's stable. In the other limit, if its carbon can also become graphite with no barrier, which may be too easy, the precursor alone first goes on depositing at 375 °C in rev-vdW-DF2. Only bare C atoms and chains become graphite, so any other fragments can jam the face, and delay that by over 100 K."}, {"member": "Rh(acac)(CO)2", "note": "Perhaps lower in rev-vdW-DF2, r²SCAN+rVV10, optB88-vdW and RPBE. The precursor's carbon has no sink in the model's main runs, so any that stays shuts the face, and limits the growth by assumption. A lack of deposition by the precursor alone, or a window's upper end, is therefore no sign that it's stable. In the other limit, if its carbon can also become graphite with no barrier, which may be too easy, the precursor alone first goes on depositing at 150 °C in rev-vdW-DF2. Only bare C atoms and chains become graphite, so any other fragments can jam the face, and delay that by over 100 K. Near or below the simulated amounts of CHC*, DFT's layers rebuild the face or react, so their saturation is unsure, and a real face may go on reacting."}, {"member": "Rh(acac)(cod)", "note": "None up to 923 K in RPBE. Perhaps lower in rev-vdW-DF2, r²SCAN+rVV10 and optB88-vdW. The precursor's carbon has no sink in the model's main runs, so any that stays shuts the face, and limits the growth by assumption. A lack of deposition by the precursor alone, or a window's upper end, is therefore no sign that it's stable. In the other limit, if its carbon can also become graphite with no barrier, which may be too easy, the precursor alone first goes on depositing at 375 °C in rev-vdW-DF2. Only bare C atoms and chains become graphite, so any other fragments can jam the face, and delay that by over 100 K."}, {"member": "Rh(acac)3", "note": "None up to 923 K in RPBE. Perhaps lower in rev-vdW-DF2, r²SCAN+rVV10 and optB88-vdW. The precursor's carbon has no sink in the model's main runs, so any that stays shuts the face, and limits the growth by assumption. A lack of deposition by the precursor alone, or a window's upper end, is therefore no sign that it's stable. In the other limit, if its carbon can also become graphite with no barrier, which may be too easy, the precursor alone first goes on depositing at 225 °C in rev-vdW-DF2. Only bare C atoms and chains become graphite, so any other fragments can jam the face, and delay that by over 100 K."}, {"member": "Rh(cod)Cp", "note": "None up to 923 K in RPBE. Perhaps lower in rev-vdW-DF2, r²SCAN+rVV10 and optB88-vdW. The precursor's carbon has no sink in the model's main runs, so any that stays shuts the face, and limits the growth by assumption. A lack of deposition by the precursor alone, or a window's upper end, is therefore no sign that it's stable. In the other limit, if its carbon can also become graphite with no barrier, which may be too easy, the precursor alone first goes on depositing at 375 °C in rev-vdW-DF2. Only bare C atoms and chains become graphite, so any other fragments can jam the face, and delay that by over 100 K."}, {"member": "Rh(hfac)(CO)2", "note": "Perhaps lower in rev-vdW-DF2 and optB88-vdW. The precursor's carbon has no sink in the model's main runs, so any that stays shuts the face, and limits the growth by assumption. A lack of deposition by the precursor alone, or a window's upper end, is therefore no sign that it's stable. In the other limit, if its carbon can also become graphite with no barrier, which may be too easy, the precursor alone still stops up to 650 °C in rev-vdW-DF2. Other residues, or fragments that don't reach bare C, can still shut the face, so that is no sign of stability either.", "r²SCAN+rVV10": 348.0, "RPBE": 498.0}, {"member": "RhCp(CO)2", "note": "With shared crowding, 373 K. The precursor's carbon has no sink in the model's main runs, so any that stays shuts the face, and limits the growth by assumption. A lack of deposition by the precursor alone, or a window's upper end, is therefore no sign that it's stable. In the other limit, if its carbon can also become graphite with no barrier, which may be too easy, the precursor alone first goes on depositing at 400 °C in rev-vdW-DF2. Only bare C atoms and chains become graphite, so any other fragments can jam the face, and delay that by over 100 K.", "rev-vdW-DF2": 348.0, "r²SCAN+rVV10": 348.0, "optB88-vdW": 373.0, "RPBE": 373.0}, {"member": "RhH(CO)4", "note": "None up to 923 K in rev-vdW-DF2, r²SCAN+rVV10, optB88-vdW and RPBE. The precursor's carbon has no sink in the model's main runs, so any that stays shuts the face, and limits the growth by assumption. A lack of deposition by the precursor alone, or a window's upper end, is therefore no sign that it's stable. In the other limit, if its carbon can also become graphite with no barrier, which may be too easy, the precursor alone first goes on depositing at 75 °C in rev-vdW-DF2. Only bare C atoms and chains become graphite, so any other fragments can jam the face, and delay that by over 100 K."}, {"member": "[RhCl(CO)2]2", "note": "None up to 923 K in rev-vdW-DF2, r²SCAN+rVV10, optB88-vdW and RPBE. The precursor's carbon has no sink in the model's main runs, so any that stays shuts the face, and limits the growth by assumption. A lack of deposition by the precursor alone, or a window's upper end, is therefore no sign that it's stable. In the other limit, if its carbon can also become graphite with no barrier, which may be too easy, the precursor alone first goes on depositing at 250 °C in rev-vdW-DF2. Only bare C atoms and chains become graphite, so any other fragments can jam the face, and delay that by over 100 K. RhCl3 (which is assumed to be as volatile as RhI3) leaves as fast as its vapour pressure in the model allows at 475 to 650 °C in rev-vdW-DF2; 550 to 650 °C in r²SCAN+rVV10; 525 to 650 °C in optB88-vdW. That rate is an upper bound, and the pressure can be several powers of ten off, so any etching, onset or end of growth there is unsure."}]}, {"quantity": "the lowest temperature at which the precursor by itself goes on depositing if its carbon can also become graphite with no barrier, in K", "methods_and_checks": ["Our own mean-field simulations of thermal ALD on one face of the film, every 25 °C from 50 to 650 °C, with rate constants from plane-wave DFT: rev-vdW-DF2's structures and vibrations, and each functional's single points. Doses are 10 Pa of the precursor for 2 s and 100 Pa of each co-reactant for 10 s. optB88-vdW is close kin to rev-vdW-DF2, and RPBE has no dispersion, which can give a molecule a false barrier to landing. The model has only the film's own surface and buries free carbon only where a quantity says so, so it can miss the decomposition that ends a real window. It assumes that by-products never return, so that an uphill cycle can run, that a dose of Si or B limits itself, and that just one layer of a compound film can react in a cycle, and mixes freely. It also assumes that H and a co-reactant's own species don't crowd the precursor's, though in DFT's layers they do. Many windows rest on that, so a note gives rev-vdW-DF2's value with shared crowding where it differs. Each cycle has its own list of steps, whose choice can change a carbon-bearing precursor's growth hundreds of times, and decide whether there is any. A full layer can jam, since a step's products need their whole size in it, which can give a false lack of growth. Growth can be very sensitive to those sizes: making one residue 7% smaller cut one cycle's a hundredfold, and giving fragments that differ only in H their own sizes, in place of one, moved some onsets by over 200 K, in several functionals alike. Growth counts as the film's where it's near its composition, the precursor doesn't go on depositing with its residues, and no one foreign solid stays favoured, with over one atom a nm² of its foreign elements on the face, through all the doses (in unlimited growth, the precursor's) of the last cycle, or of most of the last ones where they swing. One usually is after some dose, so a real film may be impure. Growth doesn't count as self-limited where a longer dose of the precursor, or of a co-reactant with Al or Zn, was found to raise the deposit steeply, to several layers. All four functionals put every checked deposition from a halide, a carbonyl or RuO4 too far uphill, by about half of its enthalpy's mean size, so a lack of growth, or etching, may be false even where they agree. This model missed our pass mark against published processes (70% of each outcome right, and temperatures within 50 K, better than guessing their median and 75% in order). So did an earlier version, whose cases guided its changes. It ran at its own doses, on flat faces, and is fitted to no case, but wasn't built blind to any. Growth counted, self-limited or not, at any temperature that the paper tried, unless one foreign solid stayed favoured. The figures are rev-vdW-DF2's. Its new cases are too few for a pass. Of 6 processes that grew the metal, it grew it in 3, but all of those are just old cases with one more dose. In 6 that grew an oxide or a nitride, it grew no metal, but nothing else either. For 7 precursors, its temperatures of decomposition were a mean 219 K from the published ones (42% of the absolute temperature; +162 K with its sign), or 120 K (23%; +40 K) if their carbon can become graphite, against 85 K for guessing their median. Many of the published ones are only upper bounds, and one is disputed. On the old cases, which are no test of the changes, it grew the metal in 19 of the 24 that did (RPBE in 4, and rev-vdW-DF2 in 2 if every adsorbate crowds every other), and wrongly in 3 of the 11 that didn't. It was off by 78 K (16%; +58 K) in 18 lowest reported temperatures of growth, against 47 K for guessing, and by 267 K (50%; +255 K) in 8 of decomposition, or 126 K (24%; +37 K) with graphite, against 86 K. Temperatures outside 50 to 650 °C count as those ends, and without graphite 9 of the 15 precursors didn't decompose below 650 °C. Most of the processes that grew the metal burn the ligands of Ru, Rh or Ir, and none confirms the model's growth from a chloride, or of a silicide or an aluminide. The model also missed our pass mark on published processes for Co, Cu, Ni, Pt, W and four nitrides, with no silicide or aluminide among them. They were listed beforehand, but the model was then changed after runs on closely related cycles, and a few weren't calculated. In rev-vdW-DF2 it grew the metal in 13 of 15 that did (7 if every adsorbate crowds every other, and 4 in RPBE), though two of those were only a Cu precursor's own decomposition. The count stayed at 13 until more of nitrogen's steps were added, which made it 14, but that came after these results had been seen, so the gain is no test. It grew the metal in just 2 of 12 more that had been set aside as poorer tests. It grew a conducting nitride in 2 of 10 that did, and only from 450 °C. Of 28 that gave an oxide, another nitride or nothing, it wrongly grew the conductor in 11 (4 with that crowding), and nothing in 14. With O₂ or O₃ as the only co-reactant, all 12 processes of Co, Cu, Ni and W really gave oxides, but it gave the metal in 7. It was off by a mean 122 K (23% of the absolute temperature; +89 K with its sign) in 11 lowest reported temperatures of growth, most of all on the nitrides, against 79 K for guessing their median. In 11 temperatures of decomposition, many only bounds and none on Cu or Ni, it was off by 264 K (51%; +264 K), or 135 K (26%; +84 K) with graphite, against 66 K. Those figures count as 650 °C the 2 that didn't grow below that, and the 7 that didn't decompose (1 with graphite)."], "members": [{"member": "Rh(C2H4)2(acac)", "note": "No temperature can be given in RPBE. The precursor's carbon has no sink in the model's main runs, so any that stays shuts the face, and limits the growth by assumption. A lack of deposition by the precursor alone, or a window's upper end, is therefore no sign that it's stable. In the other limit, if its carbon can also become graphite with no barrier, which may be too easy, the precursor alone first goes on depositing at 150 °C in rev-vdW-DF2. Only bare C atoms and chains become graphite, so any other fragments can jam the face, and delay that by over 100 K. Near or below the simulated amounts of CHC*, DFT's layers rebuild the face or react, so their saturation is unsure, and a real face may go on reacting.", "rev-vdW-DF2": 423.0, "r²SCAN+rVV10": 448.0, "optB88-vdW": 423.0}, {"member": "Rh(C2H4)2Cp", "note": "No temperature can be given in RPBE. The precursor's carbon has no sink in the model's main runs, so any that stays shuts the face, and limits the growth by assumption. A lack of deposition by the precursor alone, or a window's upper end, is therefore no sign that it's stable. In the other limit, if its carbon can also become graphite with no barrier, which may be too easy, the precursor alone first goes on depositing at 350 °C in rev-vdW-DF2. Only bare C atoms and chains become graphite, so any other fragments can jam the face, and delay that by over 100 K.", "rev-vdW-DF2": 623.0, "r²SCAN+rVV10": 648.0, "optB88-vdW": 648.0}, {"member": "Rh(CH2CHCH2)(CO)2", "note": "The precursor's carbon has no sink in the model's main runs, so any that stays shuts the face, and limits the growth by assumption. A lack of deposition by the precursor alone, or a window's upper end, is therefore no sign that it's stable. In the other limit, if its carbon can also become graphite with no barrier, which may be too easy, the precursor alone first goes on depositing at 200 °C in rev-vdW-DF2. Only bare C atoms and chains become graphite, so any other fragments can jam the face, and delay that by over 100 K.", "rev-vdW-DF2": 473.0, "r²SCAN+rVV10": 498.0, "optB88-vdW": 448.0, "RPBE": 448.0}, {"member": "Rh(CH2CHCH2)3", "note": "As the precursor lands, a ligand already lets go of much of its hold on the metal, so its binding includes that, and its first barriers aren't those of the whole molecule. Whether a search finds such a form is partly chance, and can make similar precursors' binding differ by over 2 eV. The precursor's carbon has no sink in the model's main runs, so any that stays shuts the face, and limits the growth by assumption. A lack of deposition by the precursor alone, or a window's upper end, is therefore no sign that it's stable. In the other limit, if its carbon can also become graphite with no barrier, which may be too easy, the precursor alone first goes on depositing at 175 °C in rev-vdW-DF2. Only bare C atoms and chains become graphite, so any other fragments can jam the face, and delay that by over 100 K.", "rev-vdW-DF2": 448.0, "r²SCAN+rVV10": 473.0, "optB88-vdW": 448.0, "RPBE": 423.0}, {"member": "Rh(CH2CHCHCH2)Cp", "note": "As the precursor lands, a ligand already lets go of much of its hold on the metal, so its binding includes that, and its first barriers aren't those of the whole molecule. Whether a search finds such a form is partly chance, and can make similar precursors' binding differ by over 2 eV. The precursor's carbon has no sink in the model's main runs, so any that stays shuts the face, and limits the growth by assumption. A lack of deposition by the precursor alone, or a window's upper end, is therefore no sign that it's stable. In the other limit, if its carbon can also become graphite with no barrier, which may be too easy, the precursor alone first goes on depositing at 450 °C in rev-vdW-DF2. Only bare C atoms and chains become graphite, so any other fragments can jam the face, and delay that by over 100 K.", "rev-vdW-DF2": 723.0, "r²SCAN+rVV10": 773.0, "optB88-vdW": 723.0, "RPBE": 648.0}, {"member": "Rh(EtCp)(CO)2", "note": "With shared crowding, 498 K. The precursor's carbon has no sink in the model's main runs, so any that stays shuts the face, and limits the growth by assumption. A lack of deposition by the precursor alone, or a window's upper end, is therefore no sign that it's stable. In the other limit, if its carbon can also become graphite with no barrier, which may be too easy, the precursor alone first goes on depositing at 325 °C in rev-vdW-DF2. Only bare C atoms and chains become graphite, so any other fragments can jam the face, and delay that by over 100 K.", "rev-vdW-DF2": 598.0, "r²SCAN+rVV10": 648.0, "optB88-vdW": 498.0, "RPBE": 348.0}, {"member": "Rh(EtCp)(chd)", "note": "No temperature can be given in RPBE. The precursor's carbon has no sink in the model's main runs, so any that stays shuts the face, and limits the growth by assumption. A lack of deposition by the precursor alone, or a window's upper end, is therefore no sign that it's stable. In the other limit, if its carbon can also become graphite with no barrier, which may be too easy, the precursor alone first goes on depositing at 325 °C in rev-vdW-DF2. Only bare C atoms and chains become graphite, so any other fragments can jam the face, and delay that by over 100 K.", "rev-vdW-DF2": 598.0, "r²SCAN+rVV10": 623.0, "optB88-vdW": 598.0}, {"member": "Rh(EtCp)(cod)", "note": "No temperature can be given in RPBE. The precursor's carbon has no sink in the model's main runs, so any that stays shuts the face, and limits the growth by assumption. A lack of deposition by the precursor alone, or a window's upper end, is therefore no sign that it's stable. In the other limit, if its carbon can also become graphite with no barrier, which may be too easy, the precursor alone first goes on depositing at 325 °C in rev-vdW-DF2. Only bare C atoms and chains become graphite, so any other fragments can jam the face, and delay that by over 100 K.", "rev-vdW-DF2": 598.0, "r²SCAN+rVV10": 623.0, "optB88-vdW": 623.0}, {"member": "Rh(Me-amd)(CO)2", "note": "The precursor's carbon has no sink in the model's main runs, so any that stays shuts the face, and limits the growth by assumption. A lack of deposition by the precursor alone, or a window's upper end, is therefore no sign that it's stable. In the other limit, if its carbon can also become graphite with no barrier, which may be too easy, the precursor alone first goes on depositing at 275 °C in rev-vdW-DF2. Only bare C atoms and chains become graphite, so any other fragments can jam the face, and delay that by over 100 K.", "rev-vdW-DF2": 548.0, "r²SCAN+rVV10": 573.0, "optB88-vdW": 548.0, "RPBE": 373.0}, {"member": "Rh(MeCp)(chd)", "note": "No temperature can be given in RPBE. The precursor's carbon has no sink in the model's main runs, so any that stays shuts the face, and limits the growth by assumption. A lack of deposition by the precursor alone, or a window's upper end, is therefore no sign that it's stable. In the other limit, if its carbon can also become graphite with no barrier, which may be too easy, the precursor alone first goes on depositing at 375 °C in rev-vdW-DF2. Only bare C atoms and chains become graphite, so any other fragments can jam the face, and delay that by over 100 K.", "rev-vdW-DF2": 648.0, "r²SCAN+rVV10": 673.0, "optB88-vdW": 648.0}, {"member": "Rh(acac)(CO)2", "note": "The precursor's carbon has no sink in the model's main runs, so any that stays shuts the face, and limits the growth by assumption. A lack of deposition by the precursor alone, or a window's upper end, is therefore no sign that it's stable. In the other limit, if its carbon can also become graphite with no barrier, which may be too easy, the precursor alone first goes on depositing at 150 °C in rev-vdW-DF2. Only bare C atoms and chains become graphite, so any other fragments can jam the face, and delay that by over 100 K. Near or below the simulated amounts of CHC*, DFT's layers rebuild the face or react, so their saturation is unsure, and a real face may go on reacting.", "rev-vdW-DF2": 423.0, "r²SCAN+rVV10": 448.0, "optB88-vdW": 423.0, "RPBE": 423.0}, {"member": "Rh(acac)(cod)", "note": "No temperature can be given in RPBE. The precursor's carbon has no sink in the model's main runs, so any that stays shuts the face, and limits the growth by assumption. A lack of deposition by the precursor alone, or a window's upper end, is therefore no sign that it's stable. In the other limit, if its carbon can also become graphite with no barrier, which may be too easy, the precursor alone first goes on depositing at 375 °C in rev-vdW-DF2. Only bare C atoms and chains become graphite, so any other fragments can jam the face, and delay that by over 100 K.", "rev-vdW-DF2": 648.0, "r²SCAN+rVV10": 673.0, "optB88-vdW": 723.0}, {"member": "Rh(acac)3", "note": "No temperature can be given in RPBE. The precursor's carbon has no sink in the model's main runs, so any that stays shuts the face, and limits the growth by assumption. A lack of deposition by the precursor alone, or a window's upper end, is therefore no sign that it's stable. In the other limit, if its carbon can also become graphite with no barrier, which may be too easy, the precursor alone first goes on depositing at 225 °C in rev-vdW-DF2. Only bare C atoms and chains become graphite, so any other fragments can jam the face, and delay that by over 100 K.", "rev-vdW-DF2": 498.0, "r²SCAN+rVV10": 498.0, "optB88-vdW": 473.0}, {"member": "Rh(cod)Cp", "note": "No temperature can be given in RPBE. The precursor's carbon has no sink in the model's main runs, so any that stays shuts the face, and limits the growth by assumption. A lack of deposition by the precursor alone, or a window's upper end, is therefore no sign that it's stable. In the other limit, if its carbon can also become graphite with no barrier, which may be too easy, the precursor alone first goes on depositing at 375 °C in rev-vdW-DF2. Only bare C atoms and chains become graphite, so any other fragments can jam the face, and delay that by over 100 K.", "rev-vdW-DF2": 648.0, "r²SCAN+rVV10": 673.0, "optB88-vdW": 673.0}, {"member": "Rh(hfac)(CO)2", "note": "No temperature can be given in rev-vdW-DF2, r²SCAN+rVV10, optB88-vdW and RPBE. The precursor's carbon has no sink in the model's main runs, so any that stays shuts the face, and limits the growth by assumption. A lack of deposition by the precursor alone, or a window's upper end, is therefore no sign that it's stable. In the other limit, if its carbon can also become graphite with no barrier, which may be too easy, the precursor alone still stops up to 650 °C in rev-vdW-DF2. Other residues, or fragments that don't reach bare C, can still shut the face, so that is no sign of stability either."}, {"member": "RhCp(CO)2", "note": "The precursor's carbon has no sink in the model's main runs, so any that stays shuts the face, and limits the growth by assumption. A lack of deposition by the precursor alone, or a window's upper end, is therefore no sign that it's stable. In the other limit, if its carbon can also become graphite with no barrier, which may be too easy, the precursor alone first goes on depositing at 400 °C in rev-vdW-DF2. Only bare C atoms and chains become graphite, so any other fragments can jam the face, and delay that by over 100 K.", "rev-vdW-DF2": 673.0, "r²SCAN+rVV10": 673.0, "optB88-vdW": 673.0, "RPBE": 598.0}, {"member": "RhH(CO)4", "note": "Perhaps lower in optB88-vdW and RPBE. The precursor's carbon has no sink in the model's main runs, so any that stays shuts the face, and limits the growth by assumption. A lack of deposition by the precursor alone, or a window's upper end, is therefore no sign that it's stable. In the other limit, if its carbon can also become graphite with no barrier, which may be too easy, the precursor alone first goes on depositing at 75 °C in rev-vdW-DF2. Only bare C atoms and chains become graphite, so any other fragments can jam the face, and delay that by over 100 K.", "rev-vdW-DF2": 348.0, "r²SCAN+rVV10": 373.0}, {"member": "[RhCl(CO)2]2", "note": "The precursor's carbon has no sink in the model's main runs, so any that stays shuts the face, and limits the growth by assumption. A lack of deposition by the precursor alone, or a window's upper end, is therefore no sign that it's stable. In the other limit, if its carbon can also become graphite with no barrier, which may be too easy, the precursor alone first goes on depositing at 250 °C in rev-vdW-DF2. Only bare C atoms and chains become graphite, so any other fragments can jam the face, and delay that by over 100 K. RhCl3 (which is assumed to be as volatile as RhI3) leaves as fast as its vapour pressure in the model allows at 475 to 650 °C in rev-vdW-DF2; 550 to 650 °C in r²SCAN+rVV10; 525 to 650 °C in optB88-vdW. That rate is an upper bound, and the pressure can be several powers of ten off, so any etching, onset or end of growth there is unsure.", "rev-vdW-DF2": 523.0, "r²SCAN+rVV10": 573.0, "optB88-vdW": 523.0, "RPBE": 423.0}]}, {"quantity": "the width of the film's window of self-limited growth up to 400 °C, in K (25 for each temperature in it)", "methods_and_checks": ["Our own mean-field simulations of thermal ALD on one face of the film, every 25 °C from 50 to 650 °C, with rate constants from plane-wave DFT: rev-vdW-DF2's structures and vibrations, and each functional's single points. Doses are 10 Pa of the precursor for 2 s and 100 Pa of each co-reactant for 10 s. optB88-vdW is close kin to rev-vdW-DF2, and RPBE has no dispersion, which can give a molecule a false barrier to landing. The model has only the film's own surface and buries free carbon only where a quantity says so, so it can miss the decomposition that ends a real window. It assumes that by-products never return, so that an uphill cycle can run, that a dose of Si or B limits itself, and that just one layer of a compound film can react in a cycle, and mixes freely. It also assumes that H and a co-reactant's own species don't crowd the precursor's, though in DFT's layers they do. Many windows rest on that, so a note gives rev-vdW-DF2's value with shared crowding where it differs. Each cycle has its own list of steps, whose choice can change a carbon-bearing precursor's growth hundreds of times, and decide whether there is any. A full layer can jam, since a step's products need their whole size in it, which can give a false lack of growth. Growth can be very sensitive to those sizes: making one residue 7% smaller cut one cycle's a hundredfold, and giving fragments that differ only in H their own sizes, in place of one, moved some onsets by over 200 K, in several functionals alike. Growth counts as the film's where it's near its composition, the precursor doesn't go on depositing with its residues, and no one foreign solid stays favoured, with over one atom a nm² of its foreign elements on the face, through all the doses (in unlimited growth, the precursor's) of the last cycle, or of most of the last ones where they swing. One usually is after some dose, so a real film may be impure. Growth doesn't count as self-limited where a longer dose of the precursor, or of a co-reactant with Al or Zn, was found to raise the deposit steeply, to several layers. All four functionals put every checked deposition from a halide, a carbonyl or RuO4 too far uphill, by about half of its enthalpy's mean size, so a lack of growth, or etching, may be false even where they agree. This model missed our pass mark against published processes (70% of each outcome right, and temperatures within 50 K, better than guessing their median and 75% in order). So did an earlier version, whose cases guided its changes. It ran at its own doses, on flat faces, and is fitted to no case, but wasn't built blind to any. Growth counted, self-limited or not, at any temperature that the paper tried, unless one foreign solid stayed favoured. The figures are rev-vdW-DF2's. Its new cases are too few for a pass. Of 6 processes that grew the metal, it grew it in 3, but all of those are just old cases with one more dose. In 6 that grew an oxide or a nitride, it grew no metal, but nothing else either. For 7 precursors, its temperatures of decomposition were a mean 219 K from the published ones (42% of the absolute temperature; +162 K with its sign), or 120 K (23%; +40 K) if their carbon can become graphite, against 85 K for guessing their median. Many of the published ones are only upper bounds, and one is disputed. On the old cases, which are no test of the changes, it grew the metal in 19 of the 24 that did (RPBE in 4, and rev-vdW-DF2 in 2 if every adsorbate crowds every other), and wrongly in 3 of the 11 that didn't. It was off by 78 K (16%; +58 K) in 18 lowest reported temperatures of growth, against 47 K for guessing, and by 267 K (50%; +255 K) in 8 of decomposition, or 126 K (24%; +37 K) with graphite, against 86 K. Temperatures outside 50 to 650 °C count as those ends, and without graphite 9 of the 15 precursors didn't decompose below 650 °C. Most of the processes that grew the metal burn the ligands of Ru, Rh or Ir, and none confirms the model's growth from a chloride, or of a silicide or an aluminide. The model also missed our pass mark on published processes for Co, Cu, Ni, Pt, W and four nitrides, with no silicide or aluminide among them. They were listed beforehand, but the model was then changed after runs on closely related cycles, and a few weren't calculated. In rev-vdW-DF2 it grew the metal in 13 of 15 that did (7 if every adsorbate crowds every other, and 4 in RPBE), though two of those were only a Cu precursor's own decomposition. The count stayed at 13 until more of nitrogen's steps were added, which made it 14, but that came after these results had been seen, so the gain is no test. It grew the metal in just 2 of 12 more that had been set aside as poorer tests. It grew a conducting nitride in 2 of 10 that did, and only from 450 °C. Of 28 that gave an oxide, another nitride or nothing, it wrongly grew the conductor in 11 (4 with that crowding), and nothing in 14. With O₂ or O₃ as the only co-reactant, all 12 processes of Co, Cu, Ni and W really gave oxides, but it gave the metal in 7. It was off by a mean 122 K (23% of the absolute temperature; +89 K with its sign) in 11 lowest reported temperatures of growth, most of all on the nitrides, against 79 K for guessing their median. In 11 temperatures of decomposition, many only bounds and none on Cu or Ni, it was off by 264 K (51%; +264 K), or 135 K (26%; +84 K) with graphite, against 66 K. Those figures count as 650 °C the 2 that didn't grow below that, and the 7 that didn't decompose (1 with graphite)."], "members": [{"member": "Rh(C2H4)2(acac)", "note": "The precursor's carbon has no sink in the model's main runs, so any that stays shuts the face, and limits the growth by assumption. A lack of deposition by the precursor alone, or a window's upper end, is therefore no sign that it's stable. In the other limit, if its carbon can also become graphite with no barrier, which may be too easy, the precursor alone first goes on depositing at 150 °C in rev-vdW-DF2. Only bare C atoms and chains become graphite, so any other fragments can jam the face, and delay that by over 100 K. Near or below the simulated amounts of CHC*, DFT's layers rebuild the face or react, so their saturation is unsure, and a real face may go on reacting.", "rev-vdW-DF2": 0.0, "r²SCAN+rVV10": 0.0, "optB88-vdW": 0.0, "RPBE": 0.0}, {"member": "Rh(C2H4)2Cp", "note": "The precursor's carbon has no sink in the model's main runs, so any that stays shuts the face, and limits the growth by assumption. A lack of deposition by the precursor alone, or a window's upper end, is therefore no sign that it's stable. In the other limit, if its carbon can also become graphite with no barrier, which may be too easy, the precursor alone first goes on depositing at 350 °C in rev-vdW-DF2. Only bare C atoms and chains become graphite, so any other fragments can jam the face, and delay that by over 100 K.", "rev-vdW-DF2": 0.0, "r²SCAN+rVV10": 0.0, "optB88-vdW": 0.0, "RPBE": 0.0}, {"member": "Rh(CH2CHCH2)(CO)2", "note": "The precursor's carbon has no sink in the model's main runs, so any that stays shuts the face, and limits the growth by assumption. A lack of deposition by the precursor alone, or a window's upper end, is therefore no sign that it's stable. In the other limit, if its carbon can also become graphite with no barrier, which may be too easy, the precursor alone first goes on depositing at 200 °C in rev-vdW-DF2. Only bare C atoms and chains become graphite, so any other fragments can jam the face, and delay that by over 100 K.", "rev-vdW-DF2": 0.0, "r²SCAN+rVV10": 0.0, "optB88-vdW": 0.0, "RPBE": 0.0}, {"member": "Rh(CH2CHCH2)3", "note": "As the precursor lands, a ligand already lets go of much of its hold on the metal, so its binding includes that, and its first barriers aren't those of the whole molecule. Whether a search finds such a form is partly chance, and can make similar precursors' binding differ by over 2 eV. The precursor's carbon has no sink in the model's main runs, so any that stays shuts the face, and limits the growth by assumption. A lack of deposition by the precursor alone, or a window's upper end, is therefore no sign that it's stable. In the other limit, if its carbon can also become graphite with no barrier, which may be too easy, the precursor alone first goes on depositing at 175 °C in rev-vdW-DF2. Only bare C atoms and chains become graphite, so any other fragments can jam the face, and delay that by over 100 K.", "rev-vdW-DF2": 0.0, "r²SCAN+rVV10": 0.0, "optB88-vdW": 0.0, "RPBE": 0.0}, {"member": "Rh(CH2CHCHCH2)Cp", "note": "As the precursor lands, a ligand already lets go of much of its hold on the metal, so its binding includes that, and its first barriers aren't those of the whole molecule. Whether a search finds such a form is partly chance, and can make similar precursors' binding differ by over 2 eV. The precursor's carbon has no sink in the model's main runs, so any that stays shuts the face, and limits the growth by assumption. A lack of deposition by the precursor alone, or a window's upper end, is therefore no sign that it's stable. In the other limit, if its carbon can also become graphite with no barrier, which may be too easy, the precursor alone first goes on depositing at 450 °C in rev-vdW-DF2. Only bare C atoms and chains become graphite, so any other fragments can jam the face, and delay that by over 100 K.", "rev-vdW-DF2": 0.0, "r²SCAN+rVV10": 0.0, "optB88-vdW": 0.0, "RPBE": 0.0}, {"member": "Rh(EtCp)(CO)2", "note": "The precursor's carbon has no sink in the model's main runs, so any that stays shuts the face, and limits the growth by assumption. A lack of deposition by the precursor alone, or a window's upper end, is therefore no sign that it's stable. In the other limit, if its carbon can also become graphite with no barrier, which may be too easy, the precursor alone first goes on depositing at 325 °C in rev-vdW-DF2. Only bare C atoms and chains become graphite, so any other fragments can jam the face, and delay that by over 100 K. Growth counts as self-limited at 125 °C in RPBE, though it's unlimited at a lower temperature. Only thresholds tell the two apart, so it may still rise in step with the dose.", "rev-vdW-DF2": 0.0, "r²SCAN+rVV10": 0.0, "optB88-vdW": 0.0, "RPBE": 0.0}, {"member": "Rh(EtCp)(chd)", "note": "The precursor's carbon has no sink in the model's main runs, so any that stays shuts the face, and limits the growth by assumption. A lack of deposition by the precursor alone, or a window's upper end, is therefore no sign that it's stable. In the other limit, if its carbon can also become graphite with no barrier, which may be too easy, the precursor alone first goes on depositing at 325 °C in rev-vdW-DF2. Only bare C atoms and chains become graphite, so any other fragments can jam the face, and delay that by over 100 K.", "rev-vdW-DF2": 0.0, "r²SCAN+rVV10": 0.0, "optB88-vdW": 0.0, "RPBE": 0.0}, {"member": "Rh(EtCp)(cod)", "note": "The precursor's carbon has no sink in the model's main runs, so any that stays shuts the face, and limits the growth by assumption. A lack of deposition by the precursor alone, or a window's upper end, is therefore no sign that it's stable. In the other limit, if its carbon can also become graphite with no barrier, which may be too easy, the precursor alone first goes on depositing at 325 °C in rev-vdW-DF2. Only bare C atoms and chains become graphite, so any other fragments can jam the face, and delay that by over 100 K.", "rev-vdW-DF2": 0.0, "r²SCAN+rVV10": 0.0, "optB88-vdW": 0.0, "RPBE": 0.0}, {"member": "Rh(Me-amd)(CO)2", "note": "The precursor's carbon has no sink in the model's main runs, so any that stays shuts the face, and limits the growth by assumption. A lack of deposition by the precursor alone, or a window's upper end, is therefore no sign that it's stable. In the other limit, if its carbon can also become graphite with no barrier, which may be too easy, the precursor alone first goes on depositing at 275 °C in rev-vdW-DF2. Only bare C atoms and chains become graphite, so any other fragments can jam the face, and delay that by over 100 K. Growth counts as self-limited at 300 °C in rev-vdW-DF2; 150 to 375 °C in RPBE, though it's unlimited at a lower temperature. Only thresholds tell the two apart, so it may still rise in step with the dose.", "rev-vdW-DF2": 0.0, "r²SCAN+rVV10": 0.0, "optB88-vdW": 0.0, "RPBE": 50.0}, {"member": "Rh(MeCp)(chd)", "note": "The precursor's carbon has no sink in the model's main runs, so any that stays shuts the face, and limits the growth by assumption. A lack of deposition by the precursor alone, or a window's upper end, is therefore no sign that it's stable. In the other limit, if its carbon can also become graphite with no barrier, which may be too easy, the precursor alone first goes on depositing at 375 °C in rev-vdW-DF2. Only bare C atoms and chains become graphite, so any other fragments can jam the face, and delay that by over 100 K.", "rev-vdW-DF2": 0.0, "r²SCAN+rVV10": 0.0, "optB88-vdW": 0.0, "RPBE": 0.0}, {"member": "Rh(acac)(CO)2", "note": "The precursor's carbon has no sink in the model's main runs, so any that stays shuts the face, and limits the growth by assumption. A lack of deposition by the precursor alone, or a window's upper end, is therefore no sign that it's stable. In the other limit, if its carbon can also become graphite with no barrier, which may be too easy, the precursor alone first goes on depositing at 150 °C in rev-vdW-DF2. Only bare C atoms and chains become graphite, so any other fragments can jam the face, and delay that by over 100 K. Near or below the simulated amounts of CHC*, DFT's layers rebuild the face or react, so their saturation is unsure, and a real face may go on reacting.", "rev-vdW-DF2": 0.0, "r²SCAN+rVV10": 0.0, "optB88-vdW": 0.0, "RPBE": 0.0}, {"member": "Rh(acac)(cod)", "note": "The precursor's carbon has no sink in the model's main runs, so any that stays shuts the face, and limits the growth by assumption. A lack of deposition by the precursor alone, or a window's upper end, is therefore no sign that it's stable. In the other limit, if its carbon can also become graphite with no barrier, which may be too easy, the precursor alone first goes on depositing at 375 °C in rev-vdW-DF2. Only bare C atoms and chains become graphite, so any other fragments can jam the face, and delay that by over 100 K.", "rev-vdW-DF2": 0.0, "r²SCAN+rVV10": 0.0, "optB88-vdW": 0.0, "RPBE": 0.0}, {"member": "Rh(acac)3", "note": "The precursor's carbon has no sink in the model's main runs, so any that stays shuts the face, and limits the growth by assumption. A lack of deposition by the precursor alone, or a window's upper end, is therefore no sign that it's stable. In the other limit, if its carbon can also become graphite with no barrier, which may be too easy, the precursor alone first goes on depositing at 225 °C in rev-vdW-DF2. Only bare C atoms and chains become graphite, so any other fragments can jam the face, and delay that by over 100 K.", "rev-vdW-DF2": 0.0, "r²SCAN+rVV10": 0.0, "optB88-vdW": 0.0, "RPBE": 0.0}, {"member": "Rh(cod)Cp", "note": "The precursor's carbon has no sink in the model's main runs, so any that stays shuts the face, and limits the growth by assumption. A lack of deposition by the precursor alone, or a window's upper end, is therefore no sign that it's stable. In the other limit, if its carbon can also become graphite with no barrier, which may be too easy, the precursor alone first goes on depositing at 375 °C in rev-vdW-DF2. Only bare C atoms and chains become graphite, so any other fragments can jam the face, and delay that by over 100 K.", "rev-vdW-DF2": 0.0, "r²SCAN+rVV10": 0.0, "optB88-vdW": 0.0, "RPBE": 0.0}, {"member": "Rh(hfac)(CO)2", "note": "The precursor's carbon has no sink in the model's main runs, so any that stays shuts the face, and limits the growth by assumption. A lack of deposition by the precursor alone, or a window's upper end, is therefore no sign that it's stable. In the other limit, if its carbon can also become graphite with no barrier, which may be too easy, the precursor alone still stops up to 650 °C in rev-vdW-DF2. Other residues, or fragments that don't reach bare C, can still shut the face, so that is no sign of stability either.", "rev-vdW-DF2": 0.0, "r²SCAN+rVV10": 0.0, "optB88-vdW": 0.0, "RPBE": 0.0}, {"member": "RhCl3", "note": "In rev-vdW-DF2, if it is as volatile as RhI3, RhCl3's dose is over 10,000 times its vapour pressure at 50 to 575 °C, so it would probably just condense there. The model doesn't let it, so any growth there may be false.", "rev-vdW-DF2": 0.0, "r²SCAN+rVV10": 0.0, "optB88-vdW": 0.0, "RPBE": 0.0}, {"member": "RhCp(CO)2", "note": "The precursor's carbon has no sink in the model's main runs, so any that stays shuts the face, and limits the growth by assumption. A lack of deposition by the precursor alone, or a window's upper end, is therefore no sign that it's stable. In the other limit, if its carbon can also become graphite with no barrier, which may be too easy, the precursor alone first goes on depositing at 400 °C in rev-vdW-DF2. Only bare C atoms and chains become graphite, so any other fragments can jam the face, and delay that by over 100 K.", "rev-vdW-DF2": 0.0, "r²SCAN+rVV10": 0.0, "optB88-vdW": 0.0, "RPBE": 0.0}, {"member": "RhF6", "note": "RhF4 or RhF5 leaves as fast as its vapour pressure in the model allows at 100 °C in rev-vdW-DF2; 150 °C in r²SCAN+rVV10; 150 °C in optB88-vdW. That rate is an upper bound, and the pressure can be several powers of ten off, so any etching, onset or end of growth there is unsure. Up to 400 °C the film is etched as RhF4 in only some functionals (325 to 375 °C in RPBE), so that may be their error. Up to 400 °C the film is etched as RhF5 in only some functionals (400 °C in RPBE), so that may be their error. Near or below the simulated amounts of F*, DFT's layers rebuild the face or react, so their saturation is unsure, and a real face may go on reacting.", "rev-vdW-DF2": 0.0, "r²SCAN+rVV10": 0.0, "optB88-vdW": 0.0, "RPBE": 0.0}, {"member": "RhH(CO)4", "note": "The precursor's carbon has no sink in the model's main runs, so any that stays shuts the face, and limits the growth by assumption. A lack of deposition by the precursor alone, or a window's upper end, is therefore no sign that it's stable. In the other limit, if its carbon can also become graphite with no barrier, which may be too easy, the precursor alone first goes on depositing at 75 °C in rev-vdW-DF2. Only bare C atoms and chains become graphite, so any other fragments can jam the face, and delay that by over 100 K.", "rev-vdW-DF2": 0.0, "r²SCAN+rVV10": 0.0, "optB88-vdW": 0.0, "RPBE": 0.0}, {"member": "RhH(PF3)4", "rev-vdW-DF2": 0.0, "r²SCAN+rVV10": 0.0, "optB88-vdW": 0.0, "RPBE": 0.0}, {"member": "[RhCl(CO)2]2", "note": "The precursor's carbon has no sink in the model's main runs, so any that stays shuts the face, and limits the growth by assumption. A lack of deposition by the precursor alone, or a window's upper end, is therefore no sign that it's stable. In the other limit, if its carbon can also become graphite with no barrier, which may be too easy, the precursor alone first goes on depositing at 250 °C in rev-vdW-DF2. Only bare C atoms and chains become graphite, so any other fragments can jam the face, and delay that by over 100 K. RhCl3 (which is assumed to be as volatile as RhI3) leaves as fast as its vapour pressure in the model allows at 475 to 650 °C in rev-vdW-DF2; 550 to 650 °C in r²SCAN+rVV10; 525 to 650 °C in optB88-vdW. That rate is an upper bound, and the pressure can be several powers of ten off, so any etching, onset or end of growth there is unsure. At 250 °C in rev-vdW-DF2; 300 to 325 °C in r²SCAN+rVV10; 250 to 275 °C in optB88-vdW the face grows under a layer of RhCl3*, whose volatility is assumed and whose size is rough, so that growth may be false.", "rev-vdW-DF2": 0.0, "r²SCAN+rVV10": 0.0, "optB88-vdW": 0.0, "RPBE": 0.0}, {"member": "[RhCl(PF3)2]2", "note": "RhCl3 (which is assumed to be as volatile as RhI3) leaves as fast as its vapour pressure in the model allows at 550 to 625 °C in r²SCAN+rVV10; 525 °C in optB88-vdW. That rate is an upper bound, and the pressure can be several powers of ten off, so any etching, onset or end of growth there is unsure.", "rev-vdW-DF2": 0.0, "r²SCAN+rVV10": 0.0, "optB88-vdW": 0.0, "RPBE": 0.0}], "agreement": {"margin": 25.0, "all methods but RPBE": {"on_each_member's_sign": {"agree": 0, "disagree": 0, "too_close_to_tell": 22}, "on_each_pair's_order": {"agree": 0, "disagree": 0, "too_close_to_tell": 231}}, "all methods": {"on_each_member's_sign": {"agree": 0, "disagree": 0, "too_close_to_tell": 22}, "on_each_pair's_order": {"agree": 0, "disagree": 0, "too_close_to_tell": 231}}, "r²SCAN+rVV10 against rev-vdW-DF2": {"on_each_member's_sign": {"agree": 0, "disagree": 0, "too_close_to_tell": 22}, "on_each_pair's_order": {"agree": 0, "disagree": 0, "too_close_to_tell": 231}, "mean_difference": 0.0, "mean_absolute_difference_as_percent_of_the_mean_size": null, "mean_absolute_difference_in_changes_between_members_as_percent_of_their_mean_size": null}, "optB88-vdW against rev-vdW-DF2": {"on_each_member's_sign": {"agree": 0, "disagree": 0, "too_close_to_tell": 22}, "on_each_pair's_order": {"agree": 0, "disagree": 0, "too_close_to_tell": 231}, "mean_difference": 0.0, "mean_absolute_difference_as_percent_of_the_mean_size": null, "mean_absolute_difference_in_changes_between_members_as_percent_of_their_mean_size": null}, "RPBE against rev-vdW-DF2": {"on_each_member's_sign": {"agree": 0, "disagree": 0, "too_close_to_tell": 22}, "on_each_pair's_order": {"agree": 0, "disagree": 0, "too_close_to_tell": 231}, "mean_difference": 2.27, "mean_absolute_difference_as_percent_of_the_mean_size": null, "mean_absolute_difference_in_changes_between_members_as_percent_of_their_mean_size": null}}}]}